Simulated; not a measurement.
{"series": "Selective deposition: Ru(tmm)(CO)₃ [tricarbonyl(trimethylenemethane)ruthenium] on a layer of each inhibitor on wurtzite CoO(0001) with 5.7 bridging OH per nm² (a model of cobalt's native oxide)", "what_changes": "the inhibitor", "about": "These values are gathered from the members' own records, and the series may have further members that aren't given here. A pair of members is compared in the methods that have both. The methods disagree on it if two put it in opposite orders, each by more than any stated margin, and it's otherwise too close to tell if one is within that margin. Signs are counted likewise. A percentage is null where the mean size is within the margin. Agreement between methods doesn't show that they're right.", "quantities": [{"quantity": "the whole precursor's adsorption energy on the full layer, in eV", "methods_and_checks": ["Plane-wave PAW DFT on slabs in the DFT code. Learned potentials proposed the structures, r²SCAN+rVV10 converged them, and any other method is a single point on those. Energies have no zero-point terms. Each member has the fastest of its searched reactions, by transition-state theory at 250 °C and 10 Pa, so the sort can change along the series. A product can fall back until its by-product leaves, or until a further step uses it up, which is assumed to take a second. An H atom that splits off an arriving molecule on a metal is assumed not to return. The layer is one packing in a small periodic cell, on an ideal slab, and a missing molecule repeats in every cell. A real layer has a range of gaps, and boundaries and dirt, and can spread aside to make room. A co-reactant can also change it, as by hydrolysing a silane's remaining ligands. So these numbers don't say whether a real film grows. No barrier in a layer has been checked against a measurement. Forty cases on layers were searched again, from another seed and with twice the effort. In r²SCAN+rVV10, 76 bound states moved by 0.06 eV on average (5% of the binding), and three were lower by 0.2 to 0.9 eV. 126 reactions' tops moved by 0.15 eV (13% of their mean distance from the gas's level): 12 were lower by 0.2 to 1.3 eV, and 14 higher by 0.2 to 1.0. So the fastest rate at 250 °C moved over a hundredfold on 17 of 75 faces. Both searches share their potentials and their rules for sites, and can miss the same path. These are calculated steps on ideal slabs, and no forecast of whether or where a film grows, even where the methods agree. A rule that we built on such steps called 22 of 50 published cases of selective deposition rightly (44%), where always saying “no selectivity” gets 25. On the cobalt oxide, rev-vdW-DF2 and optB88-vdW nearly close the slab's gap (to 0.1 and 0.2 eV, against 0.9 in r²SCAN+rVV10 and 2.6 in HSE06-D3(BJ)), so their values there deserve less trust. For two layers' loss by heat they put the products 0.4 to 1.1 eV (18 to 36%) below r²SCAN+rVV10's, where HSE06-D3(BJ) put them 0.3 eV above."], "members": [{"member": "AcOH [acetic acid]", "rev-vdW-DF2": -0.36, "optB88-vdW": -0.56, "HSE06-D3(BJ)": -0.43}, {"member": "EtOH [ethanol]", "r²SCAN+rVV10": -0.38, "rev-vdW-DF2": -0.31, "optB88-vdW": -0.5, "HSE06-D3(BJ)": -0.37}, {"member": "Hacac [acetylacetone (enol)]", "r²SCAN+rVV10": -0.59, "rev-vdW-DF2": -0.51, "optB88-vdW": -0.75, "HSE06-D3(BJ)": -0.53}, {"member": "Si(nPr)(OMe)₃ [trimethoxy(propyl)silane]", "r²SCAN+rVV10": -0.48, "rev-vdW-DF2": -0.47, "optB88-vdW": -0.71, "HSE06-D3(BJ)": -0.51}, {"member": "SiMe₃(NMe₂) [(dimethylamino)trimethylsilane]", "r²SCAN+rVV10": -0.38, "rev-vdW-DF2": -0.33, "optB88-vdW": -0.5, "HSE06-D3(BJ)": -0.41}, {"member": "aniline", "r²SCAN+rVV10": -0.69, "rev-vdW-DF2": -0.56, "optB88-vdW": -0.82, "HSE06-D3(BJ)": -0.68}, {"member": "hexyne [3-hexyne]", "r²SCAN+rVV10": -0.4, "rev-vdW-DF2": -0.31, "optB88-vdW": -0.51, "HSE06-D3(BJ)": -0.37}]}, {"quantity": "the energy of the fastest reaction's top on the full layer, from the reactants, in eV", "methods_and_checks": ["Plane-wave PAW DFT on slabs in the DFT code. Learned potentials proposed the structures, r²SCAN+rVV10 converged them, and any other method is a single point on those. Energies have no zero-point terms. Each member has the fastest of its searched reactions, by transition-state theory at 250 °C and 10 Pa, so the sort can change along the series. A product can fall back until its by-product leaves, or until a further step uses it up, which is assumed to take a second. An H atom that splits off an arriving molecule on a metal is assumed not to return. The layer is one packing in a small periodic cell, on an ideal slab, and a missing molecule repeats in every cell. A real layer has a range of gaps, and boundaries and dirt, and can spread aside to make room. A co-reactant can also change it, as by hydrolysing a silane's remaining ligands. So these numbers don't say whether a real film grows. No barrier in a layer has been checked against a measurement. Forty cases on layers were searched again, from another seed and with twice the effort. In r²SCAN+rVV10, 76 bound states moved by 0.06 eV on average (5% of the binding), and three were lower by 0.2 to 0.9 eV. 126 reactions' tops moved by 0.15 eV (13% of their mean distance from the gas's level): 12 were lower by 0.2 to 1.3 eV, and 14 higher by 0.2 to 1.0. So the fastest rate at 250 °C moved over a hundredfold on 17 of 75 faces. Both searches share their potentials and their rules for sites, and can miss the same path. These are calculated steps on ideal slabs, and no forecast of whether or where a film grows, even where the methods agree. A rule that we built on such steps called 22 of 50 published cases of selective deposition rightly (44%), where always saying “no selectivity” gets 25. On the cobalt oxide, rev-vdW-DF2 and optB88-vdW nearly close the slab's gap (to 0.1 and 0.2 eV, against 0.9 in r²SCAN+rVV10 and 2.6 in HSE06-D3(BJ)), so their values there deserve less trust. For two layers' loss by heat they put the products 0.4 to 1.1 eV (18 to 36%) below r²SCAN+rVV10's, where HSE06-D3(BJ) put them 0.3 eV above."], "members": [{"member": "AcOH [acetic acid]", "note": "[C₂H₃O₂]* + Ru(tmm)(CO)₃ → [C₂H₃O₂]Ru(tmm)(CO)₂* + CO, where the inhibitor's group is in square brackets. Somewhere on its path other bonds changed too, or an inhibitor was pushed up.", "r²SCAN+rVV10": 1.79, "rev-vdW-DF2": 1.83, "optB88-vdW": 1.51, "HSE06-D3(BJ)": 1.84}, {"member": "EtOH [ethanol]", "note": "Ru(tmm)(CO)₃ → C₇H₅O₃Ru* + H*, by C–H scission. Somewhere on its path inhibitors have moved across the face, with no barrier calculated for that. Somewhere on its path other bonds changed too, or an inhibitor was pushed up.", "r²SCAN+rVV10": 2.44, "rev-vdW-DF2": 2.58, "optB88-vdW": 2.34, "HSE06-D3(BJ)": 2.48}, {"member": "Hacac [acetylacetone (enol)]", "note": "O–H* + Ru(tmm)(CO)₃ → O–Ru(CO)₃(tmm·H)*, where the product has changes beyond this equation (1 C–O bond formed with the face's O). Its top is a constrained structure, and no saddle. Somewhere on its path other bonds changed too, or an inhibitor was pushed up.", "rev-vdW-DF2": 2.07, "optB88-vdW": 1.83, "HSE06-D3(BJ)": 1.98}, {"member": "Si(nPr)(OMe)₃ [trimethoxy(propyl)silane]", "note": "[C₅H₁₃O₂Si]* + Ru(tmm)(CO)₃ → [C₅H₁₃O₂Si]Ru(tmm)(CO)₂* + CO, where the inhibitor's group is in square brackets.", "r²SCAN+rVV10": 1.55, "rev-vdW-DF2": 1.67, "optB88-vdW": 1.29, "HSE06-D3(BJ)": 1.68}, {"member": "SiMe₃(NMe₂) [(dimethylamino)trimethylsilane]", "note": "Ru(tmm)(CO)₃ → C₇H₅O₃Ru* + H*, by C–H scission, and then H₂O leaves to the gas.", "r²SCAN+rVV10": 2.57, "rev-vdW-DF2": 2.69, "optB88-vdW": 2.53, "HSE06-D3(BJ)": 2.64}, {"member": "aniline", "note": "Ru(tmm)(CO)₃ → C₇H₅O₃Ru* + H*, by C–H scission, and then H₂O leaves to the gas. Its top is a constrained structure, and no saddle. Somewhere on its path other bonds changed too, or an inhibitor was pushed up.", "r²SCAN+rVV10": 1.21, "rev-vdW-DF2": 1.28, "optB88-vdW": 1.03, "HSE06-D3(BJ)": 1.42}, {"member": "hexyne [3-hexyne]", "note": "Ru(tmm)(CO)₃ → C₇H₅O₃Ru* + H*, by C–H scission, and then H₂O leaves to the gas.", "rev-vdW-DF2": 2.3, "optB88-vdW": 2.08, "HSE06-D3(BJ)": 2.52}]}, {"quantity": "the whole precursor's adsorption energy on the layer with one molecule missing, in eV", "methods_and_checks": ["Plane-wave PAW DFT on slabs in the DFT code. Learned potentials proposed the structures, r²SCAN+rVV10 converged them, and any other method is a single point on those. Energies have no zero-point terms. Each member has the fastest of its searched reactions, by transition-state theory at 250 °C and 10 Pa, so the sort can change along the series. A product can fall back until its by-product leaves, or until a further step uses it up, which is assumed to take a second. An H atom that splits off an arriving molecule on a metal is assumed not to return. The layer is one packing in a small periodic cell, on an ideal slab, and a missing molecule repeats in every cell. A real layer has a range of gaps, and boundaries and dirt, and can spread aside to make room. A co-reactant can also change it, as by hydrolysing a silane's remaining ligands. So these numbers don't say whether a real film grows. No barrier in a layer has been checked against a measurement. Forty cases on layers were searched again, from another seed and with twice the effort. In r²SCAN+rVV10, 76 bound states moved by 0.06 eV on average (5% of the binding), and three were lower by 0.2 to 0.9 eV. 126 reactions' tops moved by 0.15 eV (13% of their mean distance from the gas's level): 12 were lower by 0.2 to 1.3 eV, and 14 higher by 0.2 to 1.0. So the fastest rate at 250 °C moved over a hundredfold on 17 of 75 faces. Both searches share their potentials and their rules for sites, and can miss the same path. These are calculated steps on ideal slabs, and no forecast of whether or where a film grows, even where the methods agree. A rule that we built on such steps called 22 of 50 published cases of selective deposition rightly (44%), where always saying “no selectivity” gets 25. On the cobalt oxide, rev-vdW-DF2 and optB88-vdW nearly close the slab's gap (to 0.1 and 0.2 eV, against 0.9 in r²SCAN+rVV10 and 2.6 in HSE06-D3(BJ)), so their values there deserve less trust. For two layers' loss by heat they put the products 0.4 to 1.1 eV (18 to 36%) below r²SCAN+rVV10's, where HSE06-D3(BJ) put them 0.3 eV above."], "members": [{"member": "AcOH [acetic acid]", "r²SCAN+rVV10": -0.72, "rev-vdW-DF2": -0.57, "optB88-vdW": -0.87, "HSE06-D3(BJ)": -0.68}, {"member": "EtOH [ethanol]", "rev-vdW-DF2": -0.29, "optB88-vdW": -0.49, "HSE06-D3(BJ)": -0.41}, {"member": "Hacac [acetylacetone (enol)]", "r²SCAN+rVV10": -0.7, "rev-vdW-DF2": -0.48, "optB88-vdW": -0.79, "HSE06-D3(BJ)": -0.66}, {"member": "Si(nPr)(OMe)₃ [trimethoxy(propyl)silane]", "r²SCAN+rVV10": -0.83, "rev-vdW-DF2": -0.57, "optB88-vdW": -0.94, "HSE06-D3(BJ)": -0.74}, {"member": "SiMe₃(NMe₂) [(dimethylamino)trimethylsilane]", "rev-vdW-DF2": -0.64, "optB88-vdW": -0.96, "HSE06-D3(BJ)": -0.85}, {"member": "aniline", "r²SCAN+rVV10": -0.69, "rev-vdW-DF2": -0.57, "optB88-vdW": -0.8, "HSE06-D3(BJ)": -0.75}, {"member": "hexyne [3-hexyne]", "r²SCAN+rVV10": -0.7, "rev-vdW-DF2": -0.47, "optB88-vdW": -0.8, "HSE06-D3(BJ)": -0.68}]}, {"quantity": "the energy of the fastest reaction's top on the layer with one molecule missing, from the reactants, in eV", "methods_and_checks": ["Plane-wave PAW DFT on slabs in the DFT code. Learned potentials proposed the structures, r²SCAN+rVV10 converged them, and any other method is a single point on those. Energies have no zero-point terms. Each member has the fastest of its searched reactions, by transition-state theory at 250 °C and 10 Pa, so the sort can change along the series. A product can fall back until its by-product leaves, or until a further step uses it up, which is assumed to take a second. An H atom that splits off an arriving molecule on a metal is assumed not to return. The layer is one packing in a small periodic cell, on an ideal slab, and a missing molecule repeats in every cell. A real layer has a range of gaps, and boundaries and dirt, and can spread aside to make room. A co-reactant can also change it, as by hydrolysing a silane's remaining ligands. So these numbers don't say whether a real film grows. No barrier in a layer has been checked against a measurement. Forty cases on layers were searched again, from another seed and with twice the effort. In r²SCAN+rVV10, 76 bound states moved by 0.06 eV on average (5% of the binding), and three were lower by 0.2 to 0.9 eV. 126 reactions' tops moved by 0.15 eV (13% of their mean distance from the gas's level): 12 were lower by 0.2 to 1.3 eV, and 14 higher by 0.2 to 1.0. So the fastest rate at 250 °C moved over a hundredfold on 17 of 75 faces. Both searches share their potentials and their rules for sites, and can miss the same path. These are calculated steps on ideal slabs, and no forecast of whether or where a film grows, even where the methods agree. A rule that we built on such steps called 22 of 50 published cases of selective deposition rightly (44%), where always saying “no selectivity” gets 25. On the cobalt oxide, rev-vdW-DF2 and optB88-vdW nearly close the slab's gap (to 0.1 and 0.2 eV, against 0.9 in r²SCAN+rVV10 and 2.6 in HSE06-D3(BJ)), so their values there deserve less trust. For two layers' loss by heat they put the products 0.4 to 1.1 eV (18 to 36%) below r²SCAN+rVV10's, where HSE06-D3(BJ) put them 0.3 eV above."], "members": [{"member": "AcOH [acetic acid]", "note": "O–H* + Ru(tmm)(CO)₃ → O–Ru(CO)₃(tmm·H)*, where the product has changes beyond this equation (1 C–O bond formed with the face's O). Somewhere on its path other bonds changed too, or an inhibitor was pushed up.", "rev-vdW-DF2": 0.99, "optB88-vdW": 0.59, "HSE06-D3(BJ)": 1.18}, {"member": "EtOH [ethanol]", "note": "Ru(tmm)(CO)₃ → C₇H₅O₃Ru* + H*, by C–H scission, and then H₂O leaves to the gas. Its top is a constrained structure, and no saddle. Somewhere on its path inhibitors have moved across the face, with no barrier calculated for that. Somewhere on its path other bonds changed too, or an inhibitor was pushed up.", "r²SCAN+rVV10": 1.68, "rev-vdW-DF2": 1.8, "optB88-vdW": 1.61, "HSE06-D3(BJ)": 2.0}, {"member": "Hacac [acetylacetone (enol)]", "note": "Ru(tmm)(CO)₃ → C₇H₅O₃Ru* + H*, by C–H scission, and then H₂O leaves to the gas. Somewhere on its path other bonds changed too, or an inhibitor was pushed up.", "r²SCAN+rVV10": 0.09, "rev-vdW-DF2": 0.2, "optB88-vdW": -0.05, "HSE06-D3(BJ)": 0.19}, {"member": "Si(nPr)(OMe)₃ [trimethoxy(propyl)silane]", "note": "Ru(tmm)(CO)₃ → Ru(tmm)(CO)₂* + CO. Somewhere on its path other bonds changed too, or an inhibitor was pushed up.", "r²SCAN+rVV10": 0.9, "rev-vdW-DF2": 1.05, "optB88-vdW": 0.67, "HSE06-D3(BJ)": 1.58}, {"member": "SiMe₃(NMe₂) [(dimethylamino)trimethylsilane]", "note": "Ru(tmm)(CO)₃ → C₇H₅O₃Ru* + H*, by C–H scission, and then H₂O leaves to the gas. Somewhere on its path other bonds changed too, or an inhibitor was pushed up.", "r²SCAN+rVV10": 0.43, "rev-vdW-DF2": 0.55, "optB88-vdW": 0.32, "HSE06-D3(BJ)": 0.49}, {"member": "aniline", "note": "Ru(tmm)(CO)₃ → C₇H₅O₃Ru* + H*, by C–H scission, and then H₂O leaves to the gas. Somewhere on its path other bonds changed too, or an inhibitor was pushed up.", "rev-vdW-DF2": 0.6, "optB88-vdW": 0.35, "HSE06-D3(BJ)": 0.41}, {"member": "hexyne [3-hexyne]", "note": "Ru(tmm)(CO)₃ → Ru(tmm)(CO)₂* + CO.", "rev-vdW-DF2": 1.04, "optB88-vdW": 0.7, "HSE06-D3(BJ)": 1.61}]}]}